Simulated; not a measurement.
{"title": "Ordered monolayers of R–C≡CH (R = 1H,1H,2H,2H-perfluorodecyl) on bare Ta(110)", "method": "Plane-wave PAW DFT in VASP 6.6.1, at 0 K with no vibrations. rev-vdW-DF2 relaxed the structures, and r²SCAN+rVV10, optB88-vdW and BEEF-vdW are single points on those. The three vdW-DFs use VASP's recommended PAW datasets at 500 eV, and r²SCAN+rVV10 harder ones at 600 eV. The single points have real-space projectors, a dipole correction and on a metal a finer mesh of k-points than the relaxations. Smearing is Gaussian, of 0.15 eV on a metal and otherwise 0.03, and energies are extrapolated to none. At each density, rigid molecules with extended chains were packed from random starts, the learned potential PET-MAD-S with D3 relaxed and varied the best of those, and DFT relaxed the lowest few. The free molecule is the lowest of up to four conformers, with its chain extended.", "known_errors": "This kind of calculation missed our marks against measured monolayers, each of which was compared at its measured density, or else at the one with the lowest energy per molecule. For 33 layers the change of work function was off by 0.5 to 0.6 eV (69 to 87%, by the functional), mostly too negative, which is about as poor as guessing one value. Only 8 of those were measured from a clean face, and there rev-vdW-DF2 was off by 0.4 eV (56%). The tilts of 22 were off by 23° (109%), mostly too large. The thicknesses of 13 were off by 18%, and the densities of 18 by 19%, both mostly too small. The energies are unchecked. A second, harder search of 55 random layers found a packing over 0.1 eV lower for 3 of them, by up to 0.3 eV (16%). It moved their changes of work function, which depend strongly on the packing, by about 0.14 eV (12%) on average, and by up to 1.6 eV. Finer k-points moved 16 layers' energies by at most 0.02 eV (0.3% on average). The layer is a perfect crystal with at most three molecules in its cell, on a flat face. So small a cell can space the heads unevenly, which overstates a layer's crowding. A real layer has disordered chains, domains and pinholes, and may rebuild the face, as thiolates do on Cu, Ag and Au by binding adatoms. The search started from the stated form of the head, with acidic protons free to move, so another form may be lower. No barrier to forming the layer, or to its falling apart, was calculated. The energies leave out the entropy that a gas loses on binding, and any solvent, so they don't by themselves say which density forms. ", "face": {"name": "bare Ta(110)", "made": "The slab was cut from the bulk crystal, with 4 atomic layers. The lowest 2 are held at the bulk's places. It keeps the lattice constants of r²SCAN+rVV10, and was relaxed again in each layer's own cell."}, "molecule": {"formula": "C₁₂H₅F₁₇", "smiles": "C#CCCC(F)(F)C(F)(F)C(F)(F)C(F)(F)C(F)(F)C(F)(F)C(F)(F)C(F)(F)F", "R": "1H,1H,2H,2H-perfluorodecyl"}, "equation": "R–C≡CH → RCC* + ½ H₂", "notation": "* marks what is on the face, and a negative energy is downhill from the clean face and the gas. A tilt is from the face's normal, and the thickness runs from the clean face's highest atom to each molecule's highest, both other than H, and is averaged over the cell's molecules. The change of work function is that of the vacuum level over the face, against that under the slab.", "layers": [{"molecules_per_nm²": 3.72, "area_per_molecule_Å²": 26.8, "molecules_in_the_cell": 2, "k_points": "4×8", "energy_of_the_equation_per_molecule_eV": {"rev-vdW-DF2": -4.58, "r²SCAN+rVV10": -5.19, "optB88-vdW": -4.9, "BEEF-vdW": -4.38}, "energy_per_area_in_rev-vdW-DF2_eV_per_nm²": -17.1, "change_of_work_function_eV": {"rev-vdW-DF2": 0.82, "r²SCAN+rVV10": 0.72, "optB88-vdW": 0.87, "BEEF-vdW": 0.93}, "work_function_of_the_clean_slab_eV": {"rev-vdW-DF2": 5.06, "r²SCAN+rVV10": 5.01, "optB88-vdW": 4.99, "BEEF-vdW": 5.01}, "tilt_of_each_tail_degrees": [14, 18], "thickness_Å": 14.8, "gauche_bonds_within_the_cell's_tails": 1, "each_molecule's_bonds_to_the_face_Å": ["C–Ta 2.03, C–Ta 2.21, C–Ta 2.21, C–Ta 2.24, C–Ta 2.38, C–Ta 2.39", "C–Ta 2.03, C–Ta 2.19, C–Ta 2.24, C–Ta 2.25, C–Ta 2.32, C–Ta 2.32"], "packings_relaxed_with_the_potential": 80, "DFT's_other_packings_above_it_eV_per_molecule": [0.05, 0.34]}, {"molecules_per_nm²": 3.26, "area_per_molecule_Å²": 30.7, "molecules_in_the_cell": 1, "k_points": "8×8", "energy_of_the_equation_per_molecule_eV": {"rev-vdW-DF2": -4.65, "r²SCAN+rVV10": -5.22, "optB88-vdW": -4.94, "BEEF-vdW": -4.49}, "energy_per_area_in_rev-vdW-DF2_eV_per_nm²": -15.2, "change_of_work_function_eV": {"rev-vdW-DF2": 0.53, "r²SCAN+rVV10": 0.43, "optB88-vdW": 0.58, "BEEF-vdW": 0.63}, "work_function_of_the_clean_slab_eV": {"rev-vdW-DF2": 4.95, "r²SCAN+rVV10": 4.99, "optB88-vdW": 4.97, "BEEF-vdW": 4.99}, "tilt_of_each_tail_degrees": [32], "thickness_Å": 13.5, "gauche_bonds_within_the_cell's_tails": 0, "each_molecule's_bonds_to_the_face_Å": ["C–Ta 2.05, C–Ta 2.22, C–Ta 2.24, C–Ta 2.24, C–Ta 2.31, C–Ta 2.31"], "packings_relaxed_with_the_potential": 67, "DFT's_other_packings_above_it_eV_per_molecule": [0.0, 0.07]}, {"molecules_per_nm²": 2.61, "area_per_molecule_Å²": 38.4, "molecules_in_the_cell": 1, "k_points": "6×8", "energy_of_the_equation_per_molecule_eV": {"rev-vdW-DF2": -4.6, "r²SCAN+rVV10": -5.18, "optB88-vdW": -4.84, "BEEF-vdW": -4.31}, "energy_per_area_in_rev-vdW-DF2_eV_per_nm²": -12.0, "change_of_work_function_eV": {"rev-vdW-DF2": -0.08, "r²SCAN+rVV10": -0.19, "optB88-vdW": -0.05, "BEEF-vdW": 0.01}, "work_function_of_the_clean_slab_eV": {"rev-vdW-DF2": 5.06, "r²SCAN+rVV10": 5.02, "optB88-vdW": 4.99, "BEEF-vdW": 5.01}, "tilt_of_each_tail_degrees": [46], "thickness_Å": 11.6, "gauche_bonds_within_the_cell's_tails": 1, "each_molecule's_bonds_to_the_face_Å": ["C–Ta 2.05, C–Ta 2.20, C–Ta 2.24, C–Ta 2.25, C–Ta 2.31, C–Ta 2.33"], "packings_relaxed_with_the_potential": 60, "DFT's_other_packings_above_it_eV_per_molecule": [0.09, 0.46]}], "between_the_densities": {"molecules_per_nm²_with_the_lowest_energy_per_molecule": {"rev-vdW-DF2": 3.26, "r²SCAN+rVV10": 3.26, "optB88-vdW": 3.26, "BEEF-vdW": 3.26}, "one_density_is_within_0.05_eV_of_the_lowest_in_every_method": true, "energy_of_each_added_molecule_eV": {"from 2.61 to 3.26 per nm²": {"rev-vdW-DF2": -4.9, "r²SCAN+rVV10": -5.4, "optB88-vdW": -5.3, "BEEF-vdW": -5.2}, "from 3.26 to 3.72 per nm²": {"rev-vdW-DF2": -4.1, "r²SCAN+rVV10": -5.0, "optB88-vdW": -4.6, "BEEF-vdW": -3.6}}, "note": "An added molecule's energy is a small difference between two layers, which magnifies their errors several times."}, "structure_of_one_layer": {"molecules_per_nm²": 3.26, "cell_Å": [[5.705, 0.0, 0.0], [-1.902, 5.379, 0.0], [0.0, 0.0, 42.0]], "atoms_Å": ["Ta 0.95 1.34 1.00 held", "Ta 1.90 2.69 3.33 held", "Ta 2.86 4.03 5.65", "Ta 0.03 -0.03 7.95", "Ta 0.00 4.03 1.00 held", "Ta 2.85 0.00 3.33 held", "Ta 3.81 1.34 5.64", "Ta -0.96 2.67 8.00", "Ta 3.80 1.34 1.00 held", "Ta -0.95 2.69 3.33 held", "Ta -0.00 4.04 5.67", "Ta 2.86 0.02 7.99", "Ta 2.85 4.03 1.00 held", "Ta 0.00 0.00 3.33 held", "Ta 0.96 1.34 5.66", "Ta 1.92 2.68 8.02", "C 0.61 3.62 9.29", "C -0.53 4.41 9.45", "C -1.26 4.89 10.69", "C -0.41 5.81 11.57", "C -1.24 6.42 12.68", "F -2.28 7.18 12.14", "F -1.84 5.42 13.42", "C -0.42 7.34 13.63", "F -0.03 8.44 12.90", "F 0.70 6.66 14.01", "C -1.17 7.83 14.92", "F -2.28 8.53 14.53", "F -1.56 6.73 15.62", "C -0.32 8.75 15.87", "F 0.80 8.07 16.26", "F 0.05 9.85 15.17", "C -1.08 9.22 17.17", "F -1.60 8.13 17.80", "F -2.11 10.04 16.79", "C -0.18 10.00 18.19", "F 0.74 9.14 18.72", "F 0.49 10.99 17.52", "C -0.97 10.65 19.37", "F -1.69 11.71 18.88", "F -1.84 9.75 19.91", "C -0.07 11.19 20.53", "F 0.50 10.18 21.21", "F 0.90 12.00 20.04", "F -0.84 11.91 21.38", "H -1.63 4.02 11.27", "H -2.19 5.44 10.39", "H 0.43 5.25 12.01", "H 0.01 6.63 10.96"]}, "run_times": ["rev-vdW-DF2 relaxation of a molecule in VASP, with the learned potential PET-MAD-S choosing the steps (34 atoms): 715 s on 32 vCPUs (AMD EPYC).", "single points of a molecule in VASP, in rev-vdW-DF2, optB88-vdW, BEEF-vdW (34 atoms): 3,075 s on 32 vCPUs (AMD EPYC).", "single points of a molecule in VASP, in r²SCAN+rVV10 (34 atoms): 609 s on 32 vCPUs (AMD EPYC).", "single points of a molecule in VASP, in rev-vdW-DF2, optB88-vdW (34 atoms): 1,267 s on 32 vCPUs (AMD EPYC).", "rev-vdW-DF2 relaxation of a molecule in VASP, with the learned potential PET-MAD-S choosing the steps (2 atoms): 160 s on 8 vCPUs (AMD EPYC).", "single points of a molecule in VASP, in rev-vdW-DF2, optB88-vdW, BEEF-vdW (2 atoms): 206 s on 8 vCPUs (AMD EPYC).", "single points of a molecule in VASP, in r²SCAN+rVV10 (2 atoms): 183 s on 8 vCPUs (AMD EPYC).", "search over packings with the learned potential PET-MAD-S and D3 (94 atoms): 824 s on 32 vCPUs (AMD EPYC).", "rev-vdW-DF2 relaxation in VASP, with the learned potential PET-MAD-S choosing the steps, 6 runs (53 to 94 atoms): 1,742 to 4,714 s each on 32 vCPUs (AMD EPYC, Intel Xeon).", "rev-vdW-DF2 relaxation in VASP, with the learned potential PET-MAD-S choosing the steps, 10 runs (16 to 49 atoms): 781 to 2,410 s each on 16 vCPUs (AMD EPYC, Intel Xeon).", "single points in VASP, in rev-vdW-DF2, optB88-vdW, BEEF-vdW, 2 runs (53 to 94 atoms): 3,164 to 4,433 s each on 32 vCPUs (AMD EPYC).", "single points in VASP, in r²SCAN+rVV10, 6 runs (16 to 94 atoms): 2,613 to 14,986 s each on 32 vCPUs (AMD EPYC, Intel Xeon).", "single points in VASP, in rev-vdW-DF2, with spin, 2 runs (53 to 94 atoms): 765 to 1,891 s each on 32 vCPUs (AMD EPYC).", "single points in VASP, in rev-vdW-DF2, optB88-vdW, BEEF-vdW, 6 runs (16 to 49 atoms): 1,907 to 4,039 s each on 16 vCPUs (AMD EPYC, Intel Xeon).", "search over packings with the learned potential PET-MAD-S and D3, 2 runs (49 to 53 atoms): 217 to 274 s each on 16 vCPUs (Intel Xeon).", "single points in VASP, in rev-vdW-DF2, with spin (49 atoms): 806 s on 16 vCPUs (AMD EPYC)."]}